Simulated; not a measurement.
{"material": "P4₂/mnm TaO₂(100) on Ia-3 Dy₂O₃(110)", "family": "metals on semiconductors and insulators", "design": {"substrate": "Dy2O3", "film": "TaO2", "fit": 1}, "method": "One abrupt interface between two stoichiometric slabs in vacuum, at 0 K, with the film strained to the substrate. Indices are on the axes of each space group's standard setting. Each crystal was relaxed beforehand in r²SCAN+rVV10 in VASP. The learned potential PET-MAD ranked its faces and endings, and with D3 chose the arrangement, and but for magnetic metals and some other magnets set the film's thinning and inner displacements and each slab's far face, which DFT holds as they are. r²SCAN+rVV10 in our DFT code (PAW, 480 eV, dipole correction) relaxed up to 6 Å on each side of the interface, and the same atoms of each slab alone, for up to three pairs of endings. The values are those of the pair with the highest work of separation less the cost of its two cuts, which is the potential's less what the bare slabs gain in DFT. Band edges are those of the unstrained bulk crystals in HSE06, plus any spin–orbit shift from r²SCAN in VASP, lined up by the atoms' potentials in each slab's middle, and followed to the interface along any field there.", "check_against_measurements": {"summary": "The barriers were compared with published measurements on 249 pairs, whatever face was measured and with a pair's two barriers related by its measured gap, and were 0.45 eV off for electrons and 0.53 for holes (root mean square), with the largest misses on wide gaps. Their differences between two substrates under one metal beat predicting none, though for electrons only narrowly without the gaps of over 5 eV, but those between two metals on one substrate didn't: they were 0.44 eV off against 0.38, though 70% of those measured at 0.2 eV or more had the right sign. The works were compared with those of 62 pairs, mostly from liquid drops on ceramics or glass and then raised by 28% (the median by which the solid metals' calculated surface energies exceed their liquids' measured surface tensions), and were 0.76 J/m² too high on average, most of all on nitrides, SiC and diamond, and their differences were worse than predicting none (1.04 against 0.54 J/m²). The dipole is unchecked. Where two metals' barriers were calculated to differ by 0.65 eV or more, the measured difference was typically a third of that, so a ranking of metals is the calculation's, and may not hold in real contacts. The 25 electron barriers that were calculated at 0.6 eV or less, with 1.5 eV or more for holes, were 0.5 eV too low on average. About a fifth of the library was added after this comparison: most of its magnets, ordered alloys and semimetals, every crystal of over 24 atoms, and those with Pr, Nd or a noble gas. Eleven electron barriers with those metals, seven of them Cr's, were then 0.77 eV off, or 0.43 without Cr on BN, which was 2.2 eV too low. Three more were stopped unfinished.", "properties": {"electron barrier": {"bar": "missed, with an error in a change of substrate of 0.63 eV, against a bar of 0.40 and 1.31 for predicting no change", "least_change_taken_as_resolved": "0.65 eV"}, "hole barrier": {"bar": "missed, with an error in a change of substrate of 0.80 eV, against a bar of 0.40 and 1.71 for predicting no change", "least_change_taken_as_resolved": "0.8 eV"}}, "failed": {"a barrier's change between two metals on one substrate": "an error of 0.44 eV, against a bar of 0.40 and 0.38 for predicting no change", "work of separation": "an error in a change of 1.04 J/m², against a bar of 0.45 and 0.54 for predicting no change"}}, "known_limit": "Against measurements of liquid metals on crystals with a gap, this method's works of separation did worse than predicting no change. They are those of ideal, clean faces, and can be many times the measured ones, above all on diamond, SiC and nitrides. Where our DFT code holds a lanthanide's 4f shell in the core, it uses pslibrary's PAW files with an added f projector. That projector was set by agreement with VASP, so a repeat in VASP isn't wholly independent.", "warnings": ["The 4f electrons of Dy are held in the core, as for a trivalent atom, by pslibrary's PAW files with an added f projector that was set by agreement with VASP.", "Only those faces of Dy₂O₃ that have small cells were tried, so it may have one of lower energy.", "Nothing tests how far the two crystals would react in time, or whether this interface could be grown. Other faces, endings or oxygen contents can give very different values."], "caution": "Some of these results are doubtful; see the notes after them.", "substrate": {"formula": "Dy2O3", "space_group": "Ia-3", "lattice_lengths_A": [10.57, 10.57, 10.57], "face": "(110)", "cells_in_the_ending": 1, "outer_planes_before_relaxing": "Dy₃O₃, DyO₃ at 0.4 Å, DyO₃ at 1.9 Å, Dy₃O₂ at 2.2 Å", "on_the_relaxed_bare_face": "each element's outermost atom lies at a depth of 0.0 Å for O and 0.0 Å for Dy", "hse06_gap_eV": 5.49, "r2scan_rvv10_gap_without_spin_orbit_coupling_eV": 4.43, "spin_orbit_coupling_included": true, "bare_ionisation_energy_eV": 5.86, "bare_electron_affinity_eV": 0.37}, "film": {"formula": "TaO2", "space_group": "P4_2/mnm", "lattice_lengths_A": [4.948, 4.948, 2.853], "face": "(100)", "cells_in_the_ending": 1, "outer_planes_before_relaxing": "O, Ta at 1.1 Å, O at 2.1 Å, O at 2.5 Å", "on_the_relaxed_bare_face": "each element's outermost atom lies at a depth of 0.0 Å for O and 1.2 Å for Ta", "note": "The lattice lengths are the unstrained crystal's, and the bare levels the strained film's.", "bare_work_function_eV": 4.55}, "fit": "11 cells of TaO₂(100) on 2 of Dy₂O₃(110), with [02-1] along [001], in 158.0 Å² and 365 atoms; the film is strained by +4.2% and −2.3% in the plane and −1.2% along its normal", "values": {"electron_barrier_eV": 1.69, "hole_barrier_eV": 3.8, "work_of_separation_J_per_m2": 1.32, "shortest_distance_across_A": 1.86, "interface_dipole_eV": 2.49}, "standard_errors": {}, "definitions": {"electron_barrier_eV": "The substrate's conduction edge less the Fermi level.", "hole_barrier_eV": "The Fermi level less the substrate's valence edge.", "work_of_separation_J_per_m2": "The energy to part the interface into two relaxed slabs, with the film still strained.", "shortest_distance_across_A": "The shortest distance between an atom of the substrate and one of the film.", "interface_dipole_eV": "How far joining raises the film's levels against the substrate's, from where a common vacuum level puts them."}, "search": ["the learned potential PET-MAD, with D3's dispersion, relaxed 64 placings of 2 pairs of endings, and has a work of separation of 1.21 J/m² for this one", "Dy₂O₃ ends, before relaxing and in one cell of its face, in Dy₃O₃, DyO₃ at 0.4 Å, DyO₃ at 1.9 Å, Dy₃O₂ at 2.2 Å", "TaO₂ ends, before relaxing and in one cell of its face, in O, Ta at 1.1 Å, O at 2.1 Å, O at 2.5 Å", "the potential has no spin, and was given Y in place of Dy"], "other_endings": ["in the same DFT with Dy₂O₃ ending in DyO₃, Dy₃O₂ at 0.4 Å, O at 0.6 Å, Dy₃O₃ at 2.1 Å, which ranks 0.08 J/m² behind: electron barrier 1.68 eV, hole barrier 3.81 eV, dipole +2.29 eV and work of separation 1.24 J/m², with a bare ionisation energy of 6.06 eV for Dy₂O₃ and Ta–O nearest across (its joined cell's furthest atom, of O, moved 2.24 Å; less sure, for a rearranged joined cell, a rearranged bare slab, the start of a reaction or of mixing and an unsettled relaxation)"], "bonding": "shortest distance across 1.86 Å (Ta–O, the film's atom first); contacts within 1.17 times their covalent radii and 0.7 Å of both atoms' shortest: Ta–O 2.5 per nm² at 1.86–1.98 Å, O–Dy 7.6 per nm² at 2.22–2.55 Å", "structure": {"cell_A": [[6.102, 8.63, 0.0], [-12.205, 8.63, 0.0], [0.0, 0.0, 44.8]], "symbols": "O Dy O O Dy Dy O O Dy O Dy O O O Dy Dy O O O Dy O Dy O O Dy Dy O O Dy O Dy O O O Dy Dy O O O Dy O Dy O O Dy Dy O O Dy O Dy O O O Dy Dy O O O Dy O Dy O O Dy Dy O O Dy O Dy O O O Dy Dy O O O Dy O Dy O O Dy Dy O O Dy O Dy O O O Dy Dy O O O Dy O Dy O O Dy Dy O O Dy O Dy O O O Dy Dy O O O Dy O Dy O O Dy Dy O O Dy O Dy O O O Dy Dy O O O Dy O Dy O O Dy Dy O O Dy O Dy O O O Dy Dy O O O Dy O Dy O O Dy Dy O O Dy O Dy O O O Dy Dy O O O Dy O Dy O O Dy Dy O O Dy O Dy O O O Dy Dy O O O Dy O Ta O O Ta O O Ta O O Ta O O Ta O O Ta O O Ta O O Ta O O Ta O O Ta O O Ta O O Ta O O Ta O O Ta O O Ta O O Ta O O Ta O O Ta O O Ta O O Ta O O Ta O O Ta O O Ta O O Ta O O Ta O O Ta O O Ta O O Ta O O Ta O O Ta O O Ta O O Ta O O Ta O O Ta O O Ta O O Ta O O Ta O O Ta O O Ta O O Ta O O Ta O O Ta O O Ta O O Ta O O Ta O O Ta O O Ta O O Ta O O Ta O O Ta O O Ta O O Ta O O Ta O O Ta O O Ta O", "substrate_atoms": 200, "positions_from_the_learned_potential_A": [[0.85, 4.25, 6.98], [-7.9, 8.84, 7.17], [-8.38, 10.96, 7.04], [-5.56, 14.55, 7.2], [1.54, 2.22, 7.35], [4.6, 6.52, 7.38], [2.44, 6.97, 7.24], [-3.71, 10.58, 7.55], [-1.24, 4.16, 7.52], [-9.94, 8.65, 7.59], [1.72, 5.34, 8.69], [5.24, 7.82, 8.93], [-6.96, 9.44, 8.99], [-8.17, 13.85, 8.97], [-7.8, 11.62, 9.08], [-1.71, 7.25, 9.0], [-5.61, 12.01, 9.23], [2.08, 3.1, 9.27], [-0.47, 5.39, 9.23], [-4.74, 9.89, 9.33], [-0.73, 8.53, 10.64], [4.37, 6.62, 10.76], [2.05, 6.43, 10.72], [-0.46, 2.31, 10.91], [-1.51, 4.32, 10.98], [-7.63, 8.63, 10.99], [-5.63, 14.96, 11.04], [-8.16, 10.84, 11.21], [-10.47, 10.65, 11.21], [-5.36, 8.7, 11.3], [-1.33, 7.41, 12.61], [-5.63, 11.86, 12.68], [-8.16, 14.2, 12.69], [-0.47, 5.25, 12.77], [1.72, 5.67, 12.85], [-4.38, 9.99, 12.85], [2.05, 3.46, 12.92], [0.85, 7.83, 13.0], [-11.35, 9.44, 13.01], [-7.82, 12.01, 13.09], [3.9, 8.62, 14.4], [-4.77, 13.08, 14.47], [-2.32, 6.71, 14.48], [-8.43, 10.47, 14.63], [4.58, 6.47, 14.72], [1.53, 2.16, 14.72], [-0.73, 2.48, 14.8], [2.32, 6.24, 14.95], [1.72, 8.49, 14.96], [-6.95, 12.95, 15.04], [-4.38, 9.57, 16.34], [2.2, 3.51, 16.42], [-0.85, 5.11, 16.43], [-11.21, 9.49, 16.51], [-1.72, 7.27, 16.58], [-7.82, 11.59, 16.58], [0.47, 7.7, 16.66], [5.11, 7.37, 16.74], [-6.58, 9.72, 16.75], [1.33, 5.53, 16.82], [-6.83, 12.86, 18.13], [1.33, 2.3, 18.21], [-4.05, 10.74, 18.22], [2.58, 6.61, 18.36], [-7.63, 8.63, 18.45], [-1.53, 4.32, 18.45], [-8.68, 10.65, 18.54], [-2.05, 6.52, 18.68], [-7.43, 14.96, 18.69], [0.73, 4.4, 18.77], [-7.43, 11.74, 20.09], [0.48, 7.5, 20.18], [-11.19, 9.96, 20.26], [-6.58, 9.61, 20.26], [-4.38, 10.0, 20.33], [1.7, 5.66, 20.35], [5.16, 7.8, 20.39], [-5.27, 12.23, 20.54], [-8.31, 13.78, 20.47], [-1.73, 7.67, 20.56], [0.96, 4.37, 22.23], [-7.75, 8.79, 21.99], [-8.44, 11.1, 22.05], [-5.37, 14.96, 22.26], [-10.63, 10.79, 22.19], [-7.59, 15.05, 22.07], [2.41, 6.84, 22.31], [-3.88, 10.68, 22.46], [-1.3, 4.12, 22.44], [-9.94, 8.71, 22.6], [2.08, 5.49, 24.0], [-6.33, 15.53, 25.24], [-6.81, 9.64, 23.81], [-8.06, 13.62, 23.56], [-7.68, 11.65, 24.13], [-1.88, 7.28, 24.02], [-5.29, 12.08, 24.72], [-9.87, 11.89, 25.0], [0.1, 5.86, 24.97], [-4.74, 9.68, 24.17], [-2.2, 12.88, 6.98], [1.26, 8.84, 7.17], [0.77, 10.96, 7.04], [-2.51, 5.92, 7.2], [-1.51, 10.85, 7.35], [-4.55, 6.52, 7.38], [-6.71, 6.97, 7.24], [-0.66, 1.95, 7.55], [-4.29, 12.79, 7.52], [-0.79, 8.65, 7.59], [-7.43, 5.34, 8.69], [-3.91, 7.82, 8.93], [2.19, 9.44, 8.99], [-5.12, 5.22, 8.97], [1.35, 11.62, 9.08], [-4.76, 15.88, 9.0], [-2.56, 3.38, 9.23], [-0.97, 11.73, 9.27], [-3.52, 14.02, 9.23], [-1.69, 1.25, 9.33], [-9.89, 8.53, 10.64], [-4.78, 6.62, 10.76], [-7.1, 6.43, 10.72], [-3.51, 10.94, 10.91], [-4.56, 12.95, 10.98], [1.52, 8.63, 10.99], [-2.58, 6.33, 11.04], [1.0, 10.84, 11.21], [-1.32, 10.65, 11.21], [3.79, 8.7, 11.3], [-10.48, 7.41, 12.61], [-2.58, 3.23, 12.68], [-5.11, 5.57, 12.69], [-3.53, 13.88, 12.77], [-7.43, 5.67, 12.85], [-1.33, 1.36, 12.85], [-1.0, 12.09, 12.92], [-8.3, 7.83, 13.0], [-2.2, 9.44, 13.01], [-4.77, 3.38, 13.09], [-5.25, 8.62, 14.4], [-1.72, 4.45, 14.47], [-5.38, 15.34, 14.48], [0.73, 10.47, 14.63], [-4.58, 6.47, 14.72], [-1.53, 10.79, 14.72], [-3.78, 11.11, 14.8], [-6.83, 6.24, 14.95], [-7.43, 8.49, 14.96], [-3.9, 4.32, 15.04], [-1.33, 0.94, 16.34], [-0.85, 12.14, 16.42], [-3.9, 13.74, 16.43], [-2.05, 9.49, 16.51], [-4.77, 15.9, 16.58], [1.33, 11.59, 16.58], [-8.68, 7.7, 16.66], [-4.05, 7.37, 16.74], [2.58, 9.72, 16.75], [-1.72, 14.16, 16.82], [-3.78, 4.23, 18.13], [-1.72, 10.93, 18.21], [-1.0, 2.11, 18.22], [-6.58, 6.61, 18.36], [1.53, 8.63, 18.45], [-4.58, 12.95, 18.45], [0.47, 10.65, 18.54], [-5.11, 15.15, 18.68], [-4.38, 6.33, 18.69], [-2.32, 13.03, 18.77], [1.71, 11.72, 20.04], [-8.68, 7.58, 20.18], [-2.08, 9.83, 20.18], [2.61, 9.56, 20.16], [-1.35, 1.35, 20.35], [-7.44, 5.67, 20.29], [-4.02, 7.76, 20.37], [-2.14, 3.5, 20.54], [-5.26, 5.09, 20.43], [-10.84, 7.7, 20.58], [-2.24, 12.92, 21.81], [1.36, 8.77, 21.9], [0.62, 10.95, 21.8], [-2.16, 6.11, 22.21], [-1.57, 10.74, 22.22], [-4.6, 6.39, 22.17], [-6.8, 6.81, 22.24], [-0.61, 1.88, 22.6], [-4.33, 12.91, 22.54], [-0.83, 8.58, 22.66], [-1.26, 13.75, 23.69], [-3.81, 7.92, 23.46], [2.67, 9.69, 23.29], [-5.11, 5.01, 23.73], [1.31, 11.56, 23.83], [-4.42, 15.96, 24.18], [-2.52, 3.49, 24.13], [-0.98, 11.62, 24.07], [-3.37, 14.17, 24.06], [-1.78, 1.57, 24.42], [-6.51, 5.64, 37.82], [0.1, 12.88, 36.58], [-3.96, 7.82, 35.85], [-4.98, 5.18, 35.28], [-4.9, 7.02, 34.22], [-3.14, 6.51, 33.25], [-5.96, 6.1, 32.84], [-6.0, 4.29, 31.78], [-3.89, 7.91, 30.9], [-4.87, 5.2, 30.32], [-5.02, 7.14, 29.46], [-3.19, 6.54, 28.63], [-5.8, 6.19, 27.84], [-6.04, 4.32, 27.07], [-3.08, 8.52, 25.97], [-8.17, 8.0, 37.82], [-7.67, 6.6, 36.58], [-5.63, 10.17, 35.85], [-6.64, 7.53, 35.28], [-6.57, 9.37, 34.22], [-4.81, 8.87, 33.25], [-7.62, 8.45, 32.84], [-7.66, 6.64, 31.78], [-5.49, 10.32, 30.79], [-6.72, 7.67, 30.43], [-6.49, 9.41, 29.33], [-4.63, 8.9, 28.55], [-7.45, 8.88, 27.64], [-7.59, 6.93, 27.13], [-5.11, 10.2, 26.33], [-4.29, 11.14, 37.82], [-3.79, 9.74, 36.58], [-1.74, 13.31, 35.85], [-2.76, 10.67, 35.28], [-2.68, 12.51, 34.22], [-0.93, 12.01, 33.25], [-3.74, 11.59, 32.84], [-3.78, 9.78, 31.78], [-1.61, 13.44, 30.75], [-2.72, 10.68, 30.2], [-2.74, 12.66, 29.32], [-0.94, 12.06, 28.38], [-3.61, 11.87, 27.64], [-3.51, 9.85, 27.35], [-7.2, 5.37, 25.95], [-9.84, 10.35, 37.82], [-9.34, 8.95, 36.58], [-7.29, 12.53, 35.85], [-8.31, 9.89, 35.28], [-8.23, 11.73, 34.22], [-6.47, 11.22, 33.25], [-9.29, 10.8, 32.84], [-9.33, 9.0, 31.78], [-7.17, 12.65, 30.8], [-8.25, 9.93, 30.27], [-8.18, 11.9, 29.28], [-6.4, 11.31, 28.32], [-9.14, 10.96, 27.75], [-9.43, 8.99, 27.17], [-7.25, 12.74, 26.17], [-5.95, 13.49, 37.82], [-5.45, 12.09, 36.58], [-9.51, 7.03, 35.85], [-4.42, 13.03, 35.28], [-4.35, 14.86, 34.22], [-2.59, 14.36, 33.25], [-5.4, 13.94, 32.84], [-5.44, 12.13, 31.78], [-9.4, 7.11, 30.73], [-4.48, 13.0, 30.31], [-4.34, 14.75, 29.28], [-2.52, 14.49, 28.31], [-5.34, 13.96, 27.55], [-5.51, 12.14, 26.65], [-8.8, 7.73, 25.78], [0.7, 4.08, 37.82], [1.21, 2.68, 36.58], [3.25, 6.25, 35.85], [2.23, 3.61, 35.28], [2.31, 5.45, 34.22], [-8.14, 13.57, 33.25], [1.25, 4.53, 32.84], [1.22, 2.72, 31.78], [3.34, 6.33, 30.77], [2.26, 3.56, 30.32], [2.37, 5.31, 29.3], [-8.1, 13.72, 28.34], [1.29, 4.59, 27.59], [1.46, 2.63, 26.57], [3.15, 6.6, 25.87], [4.59, 7.21, 37.82], [-7.12, 14.45, 36.58], [-11.17, 9.39, 35.85], [-6.09, 15.38, 35.28], [-12.11, 8.59, 34.22], [-10.36, 8.08, 33.25], [5.14, 7.66, 32.84], [-7.11, 14.49, 31.78], [-11.05, 9.47, 30.81], [-6.02, 15.42, 30.28], [0.02, 0.16, 29.35], [-10.49, 8.04, 28.4], [5.2, 7.71, 27.91], [-7.19, 14.74, 26.64], [-10.87, 9.43, 25.76], [-0.96, 6.43, 37.82], [-0.46, 5.03, 36.58], [1.59, 8.6, 35.85], [0.57, 5.96, 35.28], [0.65, 7.8, 34.22], [2.4, 7.3, 33.25], [-0.41, 6.88, 32.84], [-0.45, 5.07, 31.78], [1.68, 8.69, 30.86], [0.6, 5.99, 30.29], [0.58, 7.9, 29.42], [2.32, 7.28, 28.51], [-0.24, 6.96, 27.78], [-0.42, 5.07, 26.63], [2.45, 9.35, 25.88], [2.92, 9.57, 37.82], [3.42, 8.17, 36.58], [-0.63, 3.11, 35.85], [4.45, 9.1, 35.28], [-1.57, 2.31, 34.22], [0.18, 1.81, 33.25], [3.47, 10.02, 32.84], [3.43, 8.21, 31.78], [-0.47, 3.26, 30.76], [4.41, 9.18, 30.29], [-1.47, 2.4, 29.25], [0.37, 1.84, 28.3], [4.01, 10.07, 27.55], [3.35, 8.12, 27.18], [-0.34, 3.28, 25.96], [-2.63, 8.78, 37.82], [-2.12, 7.38, 36.58], [-0.08, 10.96, 35.85], [-1.1, 8.32, 35.28], [-1.02, 10.16, 34.22], [0.74, 9.65, 33.25], [-2.07, 9.23, 32.84], [-2.11, 7.43, 31.78], [0.07, 11.13, 30.77], [-1.22, 8.37, 30.33], [-0.87, 10.12, 29.36], [1.01, 9.74, 28.48], [-1.54, 9.54, 27.59], [-2.11, 7.53, 27.42], [0.79, 11.48, 26.08], [1.26, 11.92, 37.82], [1.76, 10.52, 36.58], [-2.3, 5.47, 35.85], [-3.31, 2.83, 35.28], [-3.24, 4.66, 34.22], [-1.48, 4.16, 33.25], [-4.29, 3.74, 32.84], [1.77, 10.56, 31.78], [-2.17, 5.59, 30.82], [-3.22, 2.83, 30.44], [-3.08, 4.55, 29.39], [-1.45, 4.32, 28.25], [-4.27, 4.04, 27.9], [2.14, 10.7, 27.32], [-2.11, 6.06, 26.15]], "relaxed_positions_A": [[0.85, 4.25, 6.98], [-7.9, 8.84, 7.17], [-8.38, 10.96, 7.04], [-5.56, 14.55, 7.2], [1.54, 2.22, 7.35], [4.6, 6.52, 7.38], [2.44, 6.97, 7.24], [-3.71, 10.58, 7.55], [-1.24, 4.16, 7.52], [-9.94, 8.65, 7.59], [1.72, 5.34, 8.69], [5.24, 7.82, 8.93], [-6.96, 9.44, 8.99], [-8.17, 13.85, 8.97], [-7.8, 11.62, 9.08], [-1.71, 7.25, 9.0], [-5.61, 12.01, 9.23], [2.08, 3.1, 9.27], [-0.47, 5.39, 9.23], [-4.74, 9.89, 9.33], [-0.73, 8.53, 10.64], [4.37, 6.62, 10.76], [2.05, 6.43, 10.72], [-0.46, 2.31, 10.91], [-1.51, 4.32, 10.98], [-7.63, 8.63, 10.99], [-5.63, 14.96, 11.04], [-8.16, 10.84, 11.21], [-10.47, 10.65, 11.21], [-5.36, 8.7, 11.3], [-1.33, 7.41, 12.61], [-5.63, 11.86, 12.68], [-8.16, 14.2, 12.69], [-0.47, 5.25, 12.77], [1.72, 5.67, 12.85], [-4.38, 9.99, 12.85], [2.05, 3.46, 12.92], [0.85, 7.83, 13.0], [-11.35, 9.44, 13.01], [-7.82, 12.01, 13.09], [3.9, 8.62, 14.4], [-4.77, 13.08, 14.47], [-2.32, 6.71, 14.48], [-8.43, 10.47, 14.63], [4.58, 6.47, 14.72], [1.53, 2.16, 14.72], [-0.73, 2.48, 14.8], [2.32, 6.24, 14.95], [1.72, 8.49, 14.96], [-6.95, 12.95, 15.04], [-4.38, 9.57, 16.34], [2.2, 3.51, 16.42], [-0.85, 5.11, 16.43], [-11.21, 9.49, 16.51], [-1.72, 7.27, 16.58], [-7.82, 11.59, 16.58], [0.47, 7.7, 16.66], [5.11, 7.37, 16.74], [-6.58, 9.72, 16.75], [1.33, 5.53, 16.82], [-6.83, 12.86, 18.13], [1.33, 2.3, 18.21], [-4.05, 10.74, 18.22], [2.58, 6.61, 18.36], [-7.63, 8.63, 18.45], [-1.53, 4.32, 18.45], [-8.68, 10.65, 18.54], [-2.05, 6.52, 18.68], [-7.43, 14.96, 18.69], [0.73, 4.4, 18.77], [-7.42, 11.74, 20.1], [0.47, 7.51, 20.16], [-11.18, 9.94, 20.23], [-6.57, 9.6, 20.22], [-4.38, 10.02, 20.35], [1.73, 5.67, 20.35], [5.14, 7.8, 20.37], [-5.27, 12.23, 20.52], [-8.28, 13.81, 20.47], [-1.75, 7.71, 20.57], [0.99, 4.34, 22.09], [-7.78, 8.77, 21.92], [-8.45, 11.02, 21.96], [-5.38, 14.96, 22.22], [-10.63, 10.77, 22.19], [-7.6, 15.08, 22.13], [2.39, 6.83, 22.29], [-3.86, 10.71, 22.45], [-1.25, 4.18, 22.37], [-9.96, 8.68, 22.57], [2.05, 5.39, 23.92], [-6.54, 15.54, 24.99], [-6.79, 9.56, 23.69], [-8.1, 13.47, 23.4], [-7.75, 11.53, 24.09], [-1.94, 7.27, 23.99], [-5.39, 12.04, 24.63], [-10.03, 11.78, 24.75], [-0.04, 5.67, 24.75], [-4.75, 9.67, 24.13], [-2.2, 12.88, 6.98], [1.26, 8.84, 7.17], [0.77, 10.96, 7.04], [-2.51, 5.92, 7.2], [-1.51, 10.85, 7.35], [-4.55, 6.52, 7.38], [-6.71, 6.97, 7.24], [-0.66, 1.95, 7.55], [-4.29, 12.79, 7.52], [-0.79, 8.65, 7.59], [-7.43, 5.34, 8.69], [-3.91, 7.82, 8.93], [2.19, 9.44, 8.99], [-5.12, 5.22, 8.97], [1.35, 11.62, 9.08], [-4.76, 15.88, 9.0], [-2.56, 3.38, 9.23], [-0.97, 11.73, 9.27], [-3.52, 14.02, 9.23], [-1.69, 1.25, 9.33], [-9.89, 8.53, 10.64], [-4.78, 6.62, 10.76], [-7.1, 6.43, 10.72], [-3.51, 10.94, 10.91], [-4.56, 12.95, 10.98], [1.52, 8.63, 10.99], [-2.58, 6.33, 11.04], [1.0, 10.84, 11.21], [-1.32, 10.65, 11.21], [3.79, 8.7, 11.3], [-10.48, 7.41, 12.61], [-2.58, 3.23, 12.68], [-5.11, 5.57, 12.69], [-3.53, 13.88, 12.77], [-7.43, 5.67, 12.85], [-1.33, 1.36, 12.85], [-1.0, 12.09, 12.92], [-8.3, 7.83, 13.0], [-2.2, 9.44, 13.01], [-4.77, 3.38, 13.09], [-5.25, 8.62, 14.4], [-1.72, 4.45, 14.47], [-5.38, 15.34, 14.48], [0.73, 10.47, 14.63], [-4.58, 6.47, 14.72], [-1.53, 10.79, 14.72], [-3.78, 11.11, 14.8], [-6.83, 6.24, 14.95], [-7.43, 8.49, 14.96], [-3.9, 4.32, 15.04], [-1.33, 0.94, 16.34], [-0.85, 12.14, 16.42], [-3.9, 13.74, 16.43], [-2.05, 9.49, 16.51], [-4.77, 15.9, 16.58], [1.33, 11.59, 16.58], [-8.68, 7.7, 16.66], [-4.05, 7.37, 16.74], [2.58, 9.72, 16.75], [-1.72, 14.16, 16.82], [-3.78, 4.23, 18.13], [-1.72, 10.93, 18.21], [-1.0, 2.11, 18.22], [-6.58, 6.61, 18.36], [1.53, 8.63, 18.45], [-4.58, 12.95, 18.45], [0.47, 10.65, 18.54], [-5.11, 15.15, 18.68], [-4.38, 6.33, 18.69], [-2.32, 13.03, 18.77], [1.72, 11.71, 20.04], [-8.69, 7.55, 20.14], [-2.07, 9.88, 20.2], [2.59, 9.56, 20.17], [-1.34, 1.35, 20.35], [-7.44, 5.66, 20.28], [-4.03, 7.78, 20.32], [-2.15, 3.52, 20.5], [-5.27, 5.08, 20.41], [-10.86, 7.7, 20.58], [-2.25, 12.93, 21.82], [1.35, 8.79, 21.92], [0.6, 10.99, 21.8], [-2.2, 6.13, 22.15], [-1.57, 10.78, 22.28], [-4.61, 6.38, 22.14], [-6.79, 6.8, 22.17], [-0.63, 1.89, 22.48], [-4.38, 12.92, 22.58], [-0.83, 8.61, 22.67], [-1.31, 13.85, 23.67], [-3.79, 7.99, 23.28], [2.61, 9.68, 23.37], [-5.12, 5.1, 23.82], [1.38, 11.61, 23.78], [-4.49, 16.0, 24.2], [-2.53, 3.52, 23.93], [-0.96, 11.74, 24.16], [-3.42, 14.22, 24.03], [-1.71, 1.62, 24.36], [-6.65, 5.6, 37.72], [-0.04, 12.84, 36.48], [-4.1, 7.78, 35.75], [-5.12, 5.14, 35.18], [-5.04, 6.98, 34.12], [-3.28, 6.47, 33.14], [-6.1, 6.06, 32.74], [-6.13, 4.25, 31.68], [-4.06, 7.85, 30.8], [-4.98, 5.07, 30.25], [-5.26, 7.0, 29.37], [-3.38, 6.5, 28.51], [-5.89, 5.94, 27.75], [-6.14, 4.18, 26.7], [-3.21, 8.52, 25.8], [-8.31, 7.96, 37.72], [-7.81, 6.56, 36.48], [-5.76, 10.13, 35.75], [-6.78, 7.49, 35.18], [-6.7, 9.33, 34.12], [-4.95, 8.83, 33.14], [-7.76, 8.41, 32.74], [-7.8, 6.6, 31.68], [-5.61, 10.29, 30.67], [-6.85, 7.78, 30.51], [-6.68, 9.3, 29.25], [-4.8, 8.8, 28.52], [-7.93, 8.85, 27.76], [-7.55, 6.95, 27.25], [-5.34, 10.11, 26.24], [-4.43, 11.1, 37.72], [-3.93, 9.7, 36.48], [-1.88, 13.27, 35.75], [-2.9, 10.63, 35.18], [-2.82, 12.47, 34.12], [-1.06, 11.97, 33.14], [-3.88, 11.55, 32.74], [-3.92, 9.74, 31.68], [-1.74, 13.42, 30.64], [-2.85, 10.62, 30.14], [-2.83, 12.59, 29.17], [-1.05, 12.04, 28.06], [-3.79, 11.75, 27.53], [-3.75, 9.72, 27.28], [-7.27, 5.5, 25.87], [-9.98, 10.31, 37.72], [-9.47, 8.91, 36.48], [-7.43, 12.49, 35.75], [-8.45, 9.85, 35.18], [-8.37, 11.69, 34.12], [-6.61, 11.18, 33.14], [-9.42, 10.76, 32.74], [-9.46, 8.95, 31.68], [-7.3, 12.62, 30.67], [-8.38, 9.94, 30.24], [-8.34, 11.86, 29.17], [-6.58, 11.23, 28.21], [-9.41, 10.95, 27.65], [-9.83, 9.08, 27.05], [-7.46, 12.58, 26.07], [-6.09, 13.45, 37.72], [-5.59, 12.05, 36.48], [-9.65, 6.99, 35.75], [-4.56, 12.99, 35.18], [-4.48, 14.82, 34.12], [-2.73, 14.32, 33.14], [-5.54, 13.9, 32.74], [-5.58, 12.09, 31.68], [-9.52, 7.08, 30.63], [-4.54, 12.91, 30.23], [-4.44, 14.66, 29.21], [-2.62, 14.51, 28.22], [-5.45, 13.89, 27.43], [-5.67, 12.08, 26.59], [-8.96, 7.77, 25.88], [0.56, 4.04, 37.72], [1.07, 2.64, 36.48], [3.11, 6.21, 35.75], [2.1, 3.57, 35.18], [2.17, 5.41, 34.12], [-8.28, 13.53, 33.14], [1.12, 4.49, 32.74], [1.08, 2.68, 31.68], [3.21, 6.33, 30.65], [2.14, 3.52, 30.24], [2.24, 5.29, 29.22], [-8.26, 13.7, 28.2], [1.14, 4.57, 27.49], [1.23, 2.75, 26.38], [3.02, 6.42, 25.72], [4.45, 7.17, 37.72], [-7.25, 14.41, 36.48], [-11.31, 9.35, 35.75], [-6.23, 15.34, 35.18], [-12.25, 8.55, 34.12], [-10.49, 8.04, 33.14], [5.0, 7.62, 32.74], [-7.24, 14.45, 31.68], [-11.12, 9.43, 30.61], [-6.17, 15.36, 30.2], [-0.15, 0.06, 29.26], [-10.65, 7.94, 28.3], [5.12, 7.59, 27.76], [-7.22, 14.6, 26.44], [-11.12, 9.42, 25.56], [-1.1, 6.39, 37.72], [-0.6, 4.99, 36.48], [1.45, 8.56, 35.75], [0.43, 5.92, 35.18], [0.51, 7.76, 34.12], [2.26, 7.26, 33.14], [-0.55, 6.84, 32.74], [-0.59, 5.03, 31.68], [1.6, 8.67, 30.66], [0.45, 5.98, 30.2], [0.41, 7.87, 29.25], [2.1, 7.15, 28.31], [-0.41, 6.92, 27.63], [-0.53, 5.0, 26.5], [2.97, 9.47, 25.97], [2.78, 9.53, 37.72], [3.29, 8.13, 36.48], [-0.77, 3.07, 35.75], [4.31, 9.06, 35.18], [-1.71, 2.27, 34.12], [0.05, 1.77, 33.14], [3.33, 9.98, 32.74], [3.3, 8.17, 31.68], [-0.61, 3.25, 30.68], [4.53, 9.18, 30.49], [-1.62, 2.37, 29.21], [0.11, 1.68, 28.12], [3.47, 9.54, 28.33], [3.3, 7.85, 27.05], [-0.73, 3.11, 25.94], [-2.76, 8.74, 37.72], [-2.26, 7.34, 36.48], [-0.22, 10.92, 35.75], [-1.23, 8.28, 35.18], [-1.16, 10.12, 34.12], [0.6, 9.61, 33.14], [-2.21, 9.19, 32.74], [-2.25, 7.39, 31.68], [-0.05, 11.14, 30.63], [-1.33, 8.34, 30.25], [-1.01, 10.11, 29.26], [0.82, 9.73, 28.31], [-1.78, 9.52, 27.56], [-2.29, 7.48, 27.33], [0.92, 11.29, 25.94], [1.12, 11.88, 37.72], [1.62, 10.48, 36.48], [-2.44, 5.43, 35.75], [-3.45, 2.79, 35.18], [-3.38, 4.62, 34.12], [-1.62, 4.12, 33.14], [-4.43, 3.7, 32.74], [1.63, 10.52, 31.68], [-2.3, 5.53, 30.71], [-3.33, 2.82, 30.38], [-3.21, 4.48, 29.24], [-1.53, 4.34, 28.16], [-4.41, 3.97, 27.74], [2.18, 10.67, 27.4], [-2.2, 6.06, 26.0]], "largest_force_eV_per_A": 0.083}, "notes_on_the_results": {"warnings": ["The joined cell has rearranged, moving an atom of O in Dy₂O₃ by 1.5 Å and an atom of O in TaO₂ by 1.6 Å, and another search could end elsewhere.", "The crystals have begun to react or mix, and the values include that. These atoms have lost at least half of their shortest bonds to their own crystal, and are bonded to the other: 1 O of Dy₂O₃ (from Dy to Ta).", "Alone, the slab of TaO₂ has rearranged, moving an atom of Ta by 2.0 Å. Its bare levels are that slab's, and the work is measured against it."]}, "run_times": ["structure search with the learned potential PET-MAD and D3 (365 atoms): 1,168 s on 16 vCPUs (Intel Xeon).", "r²SCAN+rVV10 potentials and edges of a bulk crystal in our DFT code (40 atoms): 9 s on 16 vCPUs (AMD EPYC).", "HSE06 band edges of a bulk crystal in our DFT code (40 atoms): 116 s on 60 vCPUs (AMD EPYC).", "r²SCAN+rVV10 relaxation of a slab in our DFT code, 8 runs (165 to 365 atoms): 254 to 4,310 s each on 16 vCPUs (AMD EPYC, Intel Xeon).", "r²SCAN+rVV10 single point of a slab in our DFT code, 2 runs (365 atoms): 1,064 to 1,404 s each on 60 vCPUs (Intel Xeon).", "r²SCAN+rVV10 single point of a slab in our DFT code, 3 runs (165 to 200 atoms): 148 to 270 s each on 16 vCPUs (AMD EPYC).", "r²SCAN+rVV10 relaxation of a slab in our DFT code (365 atoms): 4,038 s on 60 vCPUs (Intel Xeon).", "r²SCAN+rVV10 relaxation of a slab in our DFT code, with no result as it stopped with an error, 2 runs: 643 to 693 s each on 16 vCPUs (Intel Xeon)."]}